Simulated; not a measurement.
{"title": "He dissolved in RuO₂, between its sites and at its vacancies", "series": ["He in conducting borides, oxides and phosphides, at vacancies", "He in conducting borides, oxides and phosphides, between the sites", "Light impurities in RuO₂, at O vacancies", "Light impurities in RuO₂, at Ru vacancies", "Light impurities in RuO₂, between the sites"], "method": "Plane-wave PAW DFT in VASP 6.6.1, in a neutral periodic cell of the ideal crystal, of fixed size, with no spin–orbit coupling. The supercells have no spin, though PBEsol tested the guest's main structures for a moment. The learned potentials PET-MAD-S 1.6 and PET-OMAD-S 1.0 proposed structures and shaped the optimiser's steps, and give none of the values. r²SCAN relaxed them with quicker settings: a coarse 2×2×2 k-mesh, a smearing of 0.2 eV, a cutoff of 400 eV, and softer PAW datasets, some with fewer semicore shells. Those also gave the guest's force constants, by central differences with the host held still. Its final energies are single points at 500 eV, with the recommended or harder datasets, on a 5×5×5 mesh in the coarse mesh's density (Harris's energy), extrapolated from a smearing of 0.1 eV to none. For those each structure was given any symmetry that it had within 0.1 Å, and stretched to those datasets' lattice, which was relaxed at 800 eV. r²SCAN+rVV10, PBEsol and RPBE gave single points at those structures on the coarse mesh, stretched to each one's own lattice (for r²SCAN+rVV10 only to first order, by the pressure), and take r²SCAN's correction for the mesh and its force constants. Each relaxed its own gases and elements.", "search": "Each potential relaxed the guest from starts all over the crystal and within 2.8 Å of each vacancy, and shook the lowest forms. Forms with a neighbour of another element in the vacancy, and the guest at that neighbour's site, were also sought. r²SCAN screened the unlike low ones by single points, and relaxed the likeliest. A lower form can be missed, and the guest meets no other defect or guest. Twenty random cases were searched again, harder and from another seed but with the same potentials. They gave no lower interstitial, and one trap that was 0.04 eV lower. ", "definitions": "A solution energy is that of putting one guest atom in the crystal, in the lowest form found, and is positive where that costs energy. It's static unless it has the zero-point energies, of the guest and the gas alone. At a vacancy the guest may take the empty site or lie beside it, and the removed atom joins its own pure element (O₂ gas; hexagonal close-packed Ru), so those energies are lower in a crystal that is poor in that element, and the sites are not for one equilibrium. A binding energy is that gained when an interstitial guest meets a vacancy that is already there. A solubility is the guests per host atom in equilibrium with 1 bar of each named gas, for an ideal gas and guests that don't meet. Above about −2 it only says how far the guest's activity must fall for the solution to be dilute, and any compound that the guest forms with the host would cap it. Values at a temperature count the guest's own harmonic vibrations and its equivalent places, but not the host's vibrations, expansion, melting or changes of phase, which can be worth a decade or two. A relaxation volume is the defect's swelling of the crystal at a fixed shape: the rise in the cell's pressure times its volume, over the bulk modulus for an even scaling of the perfect crystal. A free crystal's can differ much where the crystal is anisotropic or its atoms shift under pressure, and a small one even in sign. The strain energy is roughly what the even swelling would release, and hasn't been taken off.", "known_errors": "We found no sound measurement for this sort of guest and host, so these values are unchecked. In tests, a still finer mesh moved solution and binding energies by up to 0.07 eV (6%) in eight cases, harder datasets at 600 eV by up to 0.04 eV (1%) in six, and a self-consistent density moved five solution energies by up to 0.03 eV (1%). Seventeen metals' vacancies were within 3% of a second program's. The fine mesh's own correction can be 0.6 eV (20 to 60%), so the other methods, which borrow it, aren't wholly independent. The cell's size wasn't tested. Relaxation volumes come from the coarse mesh, and were up to 12% off for five interstitials, and probably about 20% for copper's vacancy, though one doubtful test gave 50%.", "doubts": ["In tests with spin in another program, r²SCAN gave this crystal moments, alone or around a vacancy, which are probably an error of that functional. These runs leave them out.", "Some of these results are doubtful; see the notes after them."], "host": {"name": "RuO₂", "structure": "rutile", "space_group": "P4_2/mnm (136)", "r²SCAN lattice constants, Å": [4.482, 4.482, 3.11], "r²SCAN bulk modulus, under a uniform stretch with no relaxation, GPa": 290, "supercell": "144 sites, about 13 Å or more from their images", "formation energy, eV per atom": {"r²SCAN": -1.17, "r²SCAN+rVV10": -1.22, "PBEsol": -1.11, "RPBE": -0.84}, "r²SCAN mean Bader charges, e": {"Ru": 1.82, "O": -0.91}}, "forms": {"as an interstitial": {"solution energy, eV": {"from He gas": {"static": {"r²SCAN": 2.16, "r²SCAN+rVV10": 2.11, "PBEsol": 2.09, "RPBE": 2.32}, "with zero-point energies": {"r²SCAN": 2.28, "r²SCAN+rVV10": 2.22, "PBEsol": 2.2, "RPBE": 2.43}}}, "agreement": "r²SCAN, r²SCAN+rVV10, PBEsol and RPBE put the static solution energy from He gas from 2.09 to 2.32 eV, a spread of 11% of r²SCAN's value.", "log₁₀ of the solubility in this form": {"under He": {"100 °C": {"r²SCAN": -36.4, "r²SCAN+rVV10": -35.7, "PBEsol": -35.4, "RPBE": -38.5}, "400 °C": {"r²SCAN": -23.0, "r²SCAN+rVV10": -22.6, "PBEsol": -22.5, "RPBE": -24.2}, "800 °C": {"r²SCAN": -16.8, "r²SCAN+rVV10": -16.6, "PBEsol": -16.5, "RPBE": -17.6}}}, "r²SCAN's lowest form": {"form": "The guest lies 1.63 Å from the nearest site, which is one of O.", "guest's nearest atoms' distances, Å": {"O": [1.89, 1.89, 2.23, 2.23, 2.23, 2.23], "Ru": [2.31, 2.31]}, "guest's Bader charge, e": -0.05, "guest's Bader volume, Å³": 4.2, "quanta of the guest's vibrations, meV": [33, 65, 130], "relaxation volume, Å³": 2.2, "strain energy of the fixed cell, eV": 0.0, "atoms around the guest (x y z from it, Å)": "O -1.06 1.56 0.00; O 1.06 -1.56 0.00; O 1.36 0.87 -1.54; O -1.36 -0.87 -1.54; O 1.36 0.87 1.54; O -1.36 -0.87 1.54; Ru -2.31 0.01 0.00; Ru 2.31 -0.01 0.00; Ru -0.03 2.26 -1.55; Ru 0.03 -2.26 -1.55; Ru -0.03 2.26 1.55; Ru 0.03 -2.26 1.55; O 0.86 3.13 0.00; O -0.86 -3.13 0.00"}}, "at the O vacancy": {"lone vacancy's formation energy, eV": {"r²SCAN": 3.98, "r²SCAN+rVV10": 4.15, "PBEsol": 3.93, "RPBE": 3.19}, "solution energy, with the making of the vacancy, eV": {"from He gas": {"static": {"r²SCAN": 4.67, "r²SCAN+rVV10": 4.85, "PBEsol": 4.87, "RPBE": 4.19}, "with zero-point energies": {"r²SCAN": 4.72, "r²SCAN+rVV10": 4.91, "PBEsol": 4.92, "RPBE": 4.25}}}, "binding energy, eV": {"static": {"r²SCAN": 1.48, "r²SCAN+rVV10": 1.41, "PBEsol": 1.15, "RPBE": 1.32}, "with zero-point energies": {"r²SCAN": 1.53, "r²SCAN+rVV10": 1.47, "PBEsol": 1.21, "RPBE": 1.37}}, "agreement": "r²SCAN, r²SCAN+rVV10, PBEsol and RPBE put the static binding energy from 1.15 to 1.48 eV, a spread of 22% of r²SCAN's value.", "log₁₀ of the vacancies per host atom that would trap half of the guests": {"100 °C": {"r²SCAN": -21.2, "r²SCAN+rVV10": -20.3, "PBEsol": -16.8, "RPBE": -19.0}, "400 °C": {"r²SCAN": -12.1, "r²SCAN+rVV10": -11.7, "PBEsol": -9.7, "RPBE": -10.9}, "800 °C": {"r²SCAN": -8.0, "r²SCAN+rVV10": -7.7, "PBEsol": -6.5, "RPBE": -7.2}}, "in r²SCAN": {"form": "The guest is on a site of O, 0.13 Å from its centre.", "guest's nearest atoms' distances, Å": {"Ru": [2.06, 2.13, 2.13], "O": [2.59]}, "guest's Bader charge, e": -0.04, "guest's Bader volume, Å³": 5.7, "quanta of the guest's vibrations (negative if imaginary), meV": [-6, 37, 64], "relaxation volume, Å³": 3.4, "strain energy of the fixed cell, eV": 0.01, "atoms around the guest (x y z from it, Å)": "Ru -1.39 -1.52 0.00; Ru 1.06 0.92 1.60; Ru 1.06 0.92 -1.60; O 1.90 1.76 0.00; O -2.13 -0.52 1.54; O -2.13 -0.52 -1.54; O -0.36 2.23 1.55; O -0.36 2.23 -1.55; O -0.38 -2.26 1.54; O -0.38 -2.26 -1.54; O 2.37 -0.50 1.55; O 2.37 -0.50 -1.55; O 0.14 0.00 3.12; O 0.14 0.00 -3.12; O -2.61 1.74 0.00; O 1.88 -2.75 0.00; Ru -1.25 3.11 0.00"}}, "at the Ru vacancy": {"lone vacancy's formation energy, eV": {"r²SCAN": 3.8, "r²SCAN+rVV10": 3.97, "PBEsol": 3.07, "RPBE": 2.35}, "solution energy, with the making of the vacancy, eV": {"from He gas": {"static": {"r²SCAN": 4.44, "r²SCAN+rVV10": 4.57, "PBEsol": 3.67, "RPBE": 3.1}, "with zero-point energies": {"r²SCAN": 4.52, "r²SCAN+rVV10": 4.65, "PBEsol": 3.75, "RPBE": 3.18}}}, "binding energy, eV": {"static": {"r²SCAN": 1.53, "r²SCAN+rVV10": 1.51, "PBEsol": 1.49, "RPBE": 1.56}, "with zero-point energies": {"r²SCAN": 1.57, "r²SCAN+rVV10": 1.54, "PBEsol": 1.53, "RPBE": 1.6}}, "agreement": "r²SCAN, r²SCAN+rVV10, PBEsol and RPBE put the static binding energy from 1.49 to 1.56 eV, a spread of 5% of r²SCAN's value.", "log₁₀ of the vacancies per host atom that would trap half of the guests": {"100 °C": {"r²SCAN": -21.4, "r²SCAN+rVV10": -21.1, "PBEsol": -20.9, "RPBE": -21.9}, "400 °C": {"r²SCAN": -12.1, "r²SCAN+rVV10": -11.9, "PBEsol": -11.8, "RPBE": -12.3}, "800 °C": {"r²SCAN": -7.7, "r²SCAN+rVV10": -7.6, "PBEsol": -7.6, "RPBE": -7.9}}, "in r²SCAN": {"form": "The guest is on a site of Ru, 0.0 Å from its centre.", "guest's nearest atoms' distances, Å": {"O": [2.14, 2.14, 2.25, 2.25, 2.25, 2.25]}, "guest's Bader charge, e": -0.02, "guest's Bader volume, Å³": 6.1, "quanta of the guest's vibrations, meV": [36, 51, 66], "relaxation volume, Å³": 3.1, "strain energy of the fixed cell, eV": 0.01, "atoms around the guest (x y z from it, Å)": "O 1.51 1.51 0.00; O -1.51 -1.51 0.00; O -0.96 0.96 1.79; O 0.96 -0.96 1.79; O -0.96 0.96 -1.79; O 0.96 -0.96 -1.79; Ru 0.00 0.00 3.03; Ru 0.00 0.00 -3.03; O -1.36 3.11 0.00; O -3.11 1.36 0.00; O 3.11 -1.36 0.00; O 1.36 -3.11 0.00"}}}, "notes_on_the_results": {"doubts": ["At the guest at the O vacancy the guest is hardly held in one direction, so it was given a force constant of 0.3 eV/Å² there, and its entropy is rough."]}, "run_times": ["a perfect crystal, relaxed in r²SCAN in VASP, 3 runs (2 to 6 atoms): 171 to 613 s each on 32 vCPUs (AMD EPYC).", "a perfect crystal, relaxed in PBEsol in VASP, 2 runs (2 to 6 atoms): 61 to 317 s each on 32 vCPUs (AMD EPYC).", "a perfect crystal, relaxed in RPBE in VASP, 2 runs (2 to 6 atoms): 104 to 444 s each on 32 vCPUs (AMD EPYC).", "a perfect crystal, relaxed in r²SCAN+rVV10 in VASP, 2 runs (2 to 6 atoms): 169 to 562 s each on 32 vCPUs (AMD EPYC, Intel Xeon).", "a reference gas, relaxed in r²SCAN in VASP, with its vibrations, 2 runs (1 to 2 atoms): 48 to 478 s each on 16 vCPUs (AMD EPYC).", "a reference gas, relaxed in PBEsol in VASP, with its vibrations, 2 runs (1 to 2 atoms): 33 to 297 s each on 16 vCPUs (AMD EPYC).", "a reference gas, relaxed in RPBE in VASP, with its vibrations, 2 runs (1 to 2 atoms): 43 to 297 s each on 16 vCPUs (AMD EPYC).", "a reference gas, relaxed in r²SCAN+rVV10 in VASP, with its vibrations, 2 runs (1 to 2 atoms): 65 to 1,077 s each on 16 vCPUs (AMD EPYC).", "single points in r²SCAN and r²SCAN+rVV10 in VASP, with Bader charges by critic2, and r²SCAN's levels on the fine mesh, 8 runs (143 to 145 atoms): 7,766 to 21,533 s each on 32 vCPUs (AMD EPYC, Intel Xeon).", "a PBEsol single point in VASP, on the coarse mesh, 8 runs (143 to 145 atoms): 1,091 to 2,545 s each on 16 vCPUs (AMD EPYC, Intel Xeon).", "a RPBE single point in VASP, on the coarse mesh, 8 runs (143 to 145 atoms): 1,552 to 2,578 s each on 16 vCPUs (AMD EPYC).", "a search for forms and paths with the learned potential PET-MAD-S 1.6, which only proposes structures (145 atoms): 1,321 s on 8 vCPUs (AMD EPYC).", "a search for forms and paths with the learned potential PET-OMAD-S 1.0, which only proposes structures (145 atoms): 498 s on 8 vCPUs (AMD EPYC).", "the choice of the next runs, with any further paths from the learned potential PET-MAD-S 1.6, 3 runs: 2 to 3 s each on 4 vCPUs (AMD EPYC, Intel Xeon).", "a r²SCAN single point in VASP, to screen a proposed structure, 8 runs (143 to 145 atoms): 1,024 to 3,627 s each on 16 vCPUs (AMD EPYC).", "a r²SCAN relaxation in VASP, with the guest's force constants, 5 runs (144 to 145 atoms): 2,233 to 5,381 s each on 32 vCPUs (AMD EPYC, Intel Xeon).", "a r²SCAN search for a saddle in VASP, with the guest's force constants and a descent to its ends, 2 runs (145 atoms): 4,348 to 5,089 s each on 32 vCPUs (AMD EPYC).", "PBEsol single points in VASP, with and without spin, 4 runs (144 to 145 atoms): 2,123 to 2,618 s each on 16 vCPUs (AMD EPYC, Intel Xeon).", "a search for single sites' forms with the learned potential PET-MAD-S 1.6, which only proposes structures, 2 runs (143 atoms): 692 to 850 s each on 4 vCPUs (AMD EPYC).", "a search for single sites' forms with the learned potential PET-OMat-S 1.0, which only proposes structures, 2 runs (143 atoms): 473 to 634 s each on 4 vCPUs (AMD EPYC).", "a r²SCAN relaxation in VASP, 2 runs (143 atoms): 1,890 to 4,060 s each on 32 vCPUs (AMD EPYC).", "a search for the guest's forms at a vacancy with the learned potential PET-MAD-S 1.6, which only proposes structures, 4 runs (144 atoms): 348 to 473 s each on 8 vCPUs (AMD EPYC, Intel Xeon).", "a search for the guest's forms at a vacancy with the learned potential PET-OMAD-S 1.0, which only proposes structures, 2 runs (144 atoms): 208 to 287 s each on 8 vCPUs (AMD EPYC)."]}